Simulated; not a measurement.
{"formula": "K6Be8O11", "space_group": "P-1", "property": "Bader charges", "method": {"name": "r²SCAN, with Bader's analysis of the density", "program": "our DFT code", "known_error": "In our tests on over 100 crystals, our DFT code's and VASP's mean charges of an element differed by 0.01 e in the median, and by about 0.3 e at most, in perchlorates, where our DFT code's match a calculation with all the electrons."}, "notes": ["A Bader charge is not an oxidation state: in a salt it's usually smaller, and in an alloy it also counts how the atoms share the space.", "Our own script averages the atoms' charges, and gives any maximum of the density on a bond between two like atoms of a non-metal or metalloid to those atoms.", "The remaining notes are on the crystal's structure and ground state.", "The gap in r²SCAN is typically 20 to 30% too narrow, by our tests."], "structure": {"cell": {"a": 5.843, "b": 6.589, "c": 8.762, "alpha": 101.15, "beta": 99.28, "gamma": 103.47}, "sites": [["K", "2i", 0.0373, 0.2564, 0.559], ["K", "2i", 0.2172, 0.386, 0.9878], ["K", "2i", 0.2496, 0.7979, 0.8076], ["Be", "2i", 0.1882, 0.9959, 0.1456], ["Be", "2i", 0.4464, 0.4389, 0.3688], ["Be", "2i", 0.4722, 0.7578, 0.2577], ["Be", "2i", 0.4787, 0.1409, 0.4494], ["O", "1a", 0, 0, 0], ["O", "2i", 0.2786, 0.1768, 0.3038], ["O", "2i", 0.2844, 0.7952, 0.1281], ["O", "2i", 0.3505, 0.6097, 0.4915], ["O", "2i", 0.3848, 0.0467, 0.5995], ["O", "2i", 0.4511, 0.4541, 0.7631]], "relaxed_in": "r²SCAN", "starting_structure": "a guess, made by putting other elements into another crystal's structure, and relaxing or resizing it with learned potentials"}, "values": {"mean_charges_e": {"K": 0.83, "Be": 1.75, "O": -1.72}, "mean_basin_volumes_Å3": {"K": 19.0, "Be": 1.5, "O": 17.0}}, "ground_state": {"method": "r²SCAN", "program": "our DFT code", "energy_above_hull_meV_per_atom": 1, "magnetic_order": "none"}, "run_times": {"this_property": ["Our DFT code, r²SCAN single point with Bader charges (25 atoms, 140 k-points): 31 s on 16 vCPUs (Intel Xeon)."]}}